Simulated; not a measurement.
{"material": "Fm-3m KCl(100) on I-42m Zr₃GeO₈(001)", "family": "junctions of semiconductors and insulators", "design": {"substrate": "Zr3GeO8", "film": "KCl", "fit": 1}, "method": "One abrupt interface between two stoichiometric slabs in vacuum, at 0 K, with the film strained to the substrate. Indices are on the axes of each space group's standard setting. Each crystal was relaxed beforehand in r²SCAN+rVV10 in VASP. The learned potential PET-MAD ranked its faces and endings, and with D3 chose the arrangement, and but for magnetic metals and some other magnets set the film's thinning and inner displacements and each slab's far face, which DFT holds as they are. r²SCAN+rVV10 in our DFT code (PAW, 480 eV, dipole correction) relaxed up to 6 Å on each side of the interface, and the same atoms of each slab alone, for up to three pairs of endings. The values are those of the pair with the highest work of separation less the cost of its two cuts, which is the potential's less what the bare slabs gain in DFT. Band edges are those of the unstrained bulk crystals in HSE06, plus any spin–orbit shift from r²SCAN in VASP, lined up by the atoms' potentials in each slab's middle, and followed to the interface along any field there.", "check_against_measurements": {"summary": "The valence offsets were compared with published measurements on 103 pairs, whatever face was measured, and the conduction offsets on 40, many of them derived from measured gaps. They were 0.91 and 0.93 eV off (root mean square). Half of the valence offsets were within 0.38 eV, but 19 missed by over 1 eV, and the worst by 3.9 eV. Sorted afterwards, those with a face that is said to be made neutral by a partly filled plane, or with a warning of a field, did no better than predicting no change, and those with a gap of over 6 eV were about 1.2 eV off. The work and the dipole are unchecked. About a fifth of the library was added after this comparison: most of its magnets, ordered alloys and semimetals, every crystal of over 24 atoms, and those with Pr, Nd or a noble gas.", "properties": {"valence offset": {"bar": "missed, with a mean error in a change of 0.92 eV, against a bar of 0.35 and 1.76 for predicting no change", "least_change_taken_as_resolved": "0.95 eV"}, "conduction offset": {"bar": "missed, with a mean error in a change of 0.70 eV, against a bar of 0.35 and 1.42 for predicting no change", "least_change_taken_as_resolved": "0.95 eV"}}}, "known_limit": "Our DFT code often warns that a k-mesh, which is shifted off Γ, lacks the crystal's symmetry. For 107 bulk crystals with that warning, the HSE06 gaps were within 0.1 eV of VASP's. Its effect on the slabs is untested.", "warnings": ["Nothing tests how far the two crystals would react in time, or whether this interface could be grown. Other faces, endings or oxygen contents can give very different values."], "substrate": {"formula": "Zr3GeO8", "space_group": "I-42m", "lattice_lengths_A": [5.009, 5.009, 10.454], "face": "(001)", "cells_in_the_ending": 1, "outer_planes_before_relaxing": "O₂, Zr₂ at 1.0 Å, O₂ at 1.9 Å, O₂ at 2.6 Å", "on_the_relaxed_bare_face": "each element's outermost atom lies at a depth of 0.0 Å for O, 0.9 Å for Zr and 3.6 Å for Ge", "hse06_gap_eV": 5.72, "r2scan_rvv10_gap_without_spin_orbit_coupling_eV": 4.58, "spin_orbit_coupling_included": true, "bare_ionisation_energy_eV": 8.75, "bare_electron_affinity_eV": 3.04}, "film": {"formula": "KCl", "space_group": "Fm-3m", "lattice_lengths_A": [6.24, 6.24, 6.24], "face": "(100)", "cells_in_the_ending": 1, "outer_planes_before_relaxing": "KCl, KCl at 3.1 Å", "on_the_relaxed_bare_face": "each element's outermost atom lies at a depth of 0.0 Å for Cl and 0.0 Å for K", "note": "The lattice lengths are the unstrained crystal's, and the bare levels the strained film's.", "hse06_gap_eV": 6.59, "r2scan_rvv10_gap_without_spin_orbit_coupling_eV": 5.81, "spin_orbit_coupling_included": false, "bare_ionisation_energy_eV": 7.17, "bare_electron_affinity_eV": 0.58}, "fit": "5 cells of KCl(100) on 4 of Zr₃GeO₈(001), with [031] along [100], in 100.4 Å² and 252 atoms; the film is strained by +1.5% and +1.5% in the plane and −0.1% along its normal", "values": {"valence_offset_eV": 0.23, "conduction_offset_eV": 1.11, "work_of_separation_J_per_m2": 0.3, "shortest_distance_across_A": 2.75, "interface_dipole_eV": -1.34, "alignment": "staggered (type II), with the lower conduction edge in Zr₃GeO₈ and the higher valence edge in KCl"}, "standard_errors": {}, "definitions": {"valence_offset_eV": "The film's valence edge less the substrate's.", "conduction_offset_eV": "The film's conduction edge less the substrate's.", "work_of_separation_J_per_m2": "The energy to part the interface into two relaxed slabs, with the film still strained.", "shortest_distance_across_A": "The shortest distance between an atom of the substrate and one of the film.", "interface_dipole_eV": "How far joining raises the film's levels against the substrate's, from where a common vacuum level puts them."}, "search": ["the learned potential PET-MAD, with D3's dispersion, relaxed 32 placings of 2 pairs of endings, and has a work of separation of 0.36 J/m² for this one", "Zr₃GeO₈ ends, before relaxing and in one cell of its face, in O₂, Zr₂ at 1.0 Å, O₂ at 1.9 Å, O₂ at 2.6 Å", "KCl ends, before relaxing and in one cell of its face, in KCl, KCl at 3.1 Å"], "other_endings": ["in the same DFT with Zr₃GeO₈ ending in O₂, ZrGe at 0.9 Å, O₂ at 1.9 Å, O₂ at 2.6 Å, which ranks 0.04 J/m² behind: valence offset +0.66 eV, conduction offset +1.54 eV, dipole −0.83 eV and work of separation 0.28 J/m², with a bare ionisation energy of 8.66 eV for Zr₃GeO₈ and Cl–Zr nearest across (its joined cell's furthest atom, of Cl, moved 0.77 Å)"], "bonding": "shortest distance across 2.75 Å (K–O, the film's atom first); contacts within 1.17 times their covalent radii and 0.7 Å of both atoms' shortest: K–O 6.0 per nm² at 2.75–3.08 Å, Cl–Zr 2.0 per nm² at 2.80–2.82 Å, K–Zr 2.0 per nm² at 3.65–3.67 Å", "structure": {"cell_A": [[10.018, 0.0, 0.0], [0.0, 10.018, 0.0], [0.0, 0.0, 51.84]], "symbols": "O O Zr Ge O O O O Zr Zr O O O O Zr Ge O O O O Zr Zr O O O O Zr Ge O O O O Zr Zr O O O O Zr Ge O O O O Zr Zr O O O O Zr Ge O O O O Zr Zr O O O O Zr Ge O O O O Zr Zr O O O O Zr Ge O O O O Zr Zr O O O O Zr Ge O O O O Zr Zr O O O O Zr Ge O O O O Zr Zr O O O O Zr Ge O O O O Zr Zr O O O O Zr Ge O O O O Zr Zr O O O O Zr Ge O O O O Zr Zr O O O O Zr Ge O O O O Zr Zr O O O O Zr Ge O O O O Zr Zr O O O O Zr Ge O O O O Zr Zr O O O O Zr Ge O O O O Zr Zr O O K Cl K Cl K Cl K Cl K Cl K Cl K Cl K Cl K Cl K Cl K Cl K Cl K Cl K Cl K Cl K Cl K Cl K Cl K Cl K Cl K Cl K Cl K Cl K Cl K Cl K Cl K Cl K Cl K Cl K Cl", "substrate_atoms": 192, "positions_from_the_learned_potential_A": [[3.66, 3.67, 6.78], [1.33, 1.34, 6.78], [10.01, 0.0, 7.72], [2.5, 2.51, 7.49], [3.58, 1.42, 8.45], [1.42, 3.58, 8.45], [0.96, 0.97, 9.38], [4.04, 4.04, 9.38], [10.02, 2.51, 10.27], [2.5, 0.0, 10.27], [3.48, 1.53, 11.2], [1.53, 3.48, 11.2], [1.07, 1.07, 11.97], [3.94, 3.94, 11.97], [2.5, 2.5, 12.9], [0.0, 0.0, 12.9], [1.07, 3.94, 13.84], [3.94, 1.07, 13.84], [3.49, 3.49, 14.56], [1.52, 1.52, 14.56], [2.5, 0.0, 15.52], [0.0, 2.5, 15.52], [0.99, 4.02, 16.47], [4.02, 0.99, 16.47], [3.57, 3.57, 17.19], [1.44, 1.44, 17.19], [0.0, 0.0, 18.13], [2.5, 2.5, 18.13], [3.57, 1.44, 19.07], [1.44, 3.57, 19.07], [0.99, 0.99, 19.79], [4.02, 4.02, 19.79], [0.0, 2.5, 20.74], [2.5, 0.0, 20.74], [3.49, 1.52, 21.68], [1.53, 3.49, 21.68], [1.07, 1.11, 22.45], [3.94, 3.9, 22.45], [2.51, 2.5, 23.37], [9.98, 0.05, 23.33], [1.24, 4.05, 24.17], [3.77, 0.94, 24.17], [3.55, 3.43, 25.19], [1.46, 1.57, 25.19], [2.68, 0.12, 25.9], [9.86, 2.22, 26.2], [0.91, 3.89, 26.89], [4.09, 1.12, 26.89], [3.66, 8.68, 6.78], [1.33, 6.35, 6.78], [10.01, 5.01, 7.72], [2.5, 7.51, 7.49], [3.58, 6.43, 8.45], [1.42, 8.59, 8.45], [0.96, 5.97, 9.38], [4.04, 9.05, 9.38], [10.02, 7.52, 10.27], [2.5, 5.01, 10.27], [3.48, 6.54, 11.2], [1.53, 8.49, 11.2], [1.07, 6.08, 11.97], [3.94, 8.95, 11.97], [2.5, 7.51, 12.9], [0.0, 5.01, 12.9], [1.07, 8.95, 13.84], [3.94, 6.08, 13.84], [3.49, 8.5, 14.56], [1.52, 6.53, 14.56], [2.5, 5.01, 15.52], [0.0, 7.51, 15.52], [0.99, 9.03, 16.47], [4.02, 5.99, 16.47], [3.57, 8.58, 17.19], [1.44, 6.44, 17.19], [0.0, 5.01, 18.13], [2.5, 7.51, 18.13], [3.57, 6.44, 19.07], [1.44, 8.58, 19.07], [0.99, 5.99, 19.79], [4.02, 9.03, 19.79], [0.0, 7.51, 20.74], [2.5, 5.01, 20.74], [3.49, 6.52, 21.69], [1.52, 8.51, 21.69], [1.06, 6.13, 22.4], [3.95, 8.9, 22.4], [2.51, 7.51, 23.33], [0.03, 5.02, 23.32], [1.05, 8.98, 24.22], [3.96, 6.04, 24.22], [3.47, 8.46, 25.07], [1.54, 6.56, 25.07], [2.33, 4.88, 25.9], [0.15, 7.78, 25.87], [1.23, 9.08, 26.91], [3.78, 5.91, 26.91], [8.67, 3.67, 6.78], [6.34, 1.34, 6.78], [5.0, 0.0, 7.72], [7.51, 2.51, 7.49], [8.59, 1.42, 8.45], [6.43, 3.58, 8.45], [5.97, 0.97, 9.38], [9.05, 4.04, 9.38], [5.01, 2.51, 10.27], [7.51, 0.0, 10.27], [8.49, 1.53, 11.2], [6.54, 3.48, 11.2], [6.08, 1.07, 11.97], [8.95, 3.94, 11.97], [7.51, 2.5, 12.9], [5.01, 0.0, 12.9], [6.08, 3.94, 13.84], [8.95, 1.07, 13.84], [8.5, 3.49, 14.56], [6.53, 1.52, 14.56], [7.51, 0.0, 15.52], [5.01, 2.5, 15.52], [5.99, 4.02, 16.47], [9.03, 0.99, 16.47], [8.58, 3.57, 17.19], [6.44, 1.44, 17.19], [5.01, 0.0, 18.13], [7.51, 2.5, 18.13], [8.58, 1.44, 19.07], [6.44, 3.57, 19.07], [5.99, 0.99, 19.79], [9.03, 4.02, 19.79], [5.01, 2.5, 20.74], [7.51, 0.0, 20.74], [8.49, 1.52, 21.72], [6.54, 3.49, 21.72], [6.07, 1.1, 22.48], [8.95, 3.91, 22.48], [7.51, 2.5, 23.44], [4.98, 10.01, 23.32], [6.08, 3.89, 24.32], [8.96, 1.12, 24.32], [8.62, 3.48, 25.19], [6.4, 1.52, 25.19], [7.16, 9.82, 26.02], [5.17, 2.78, 26.2], [6.54, 4.06, 27.0], [8.47, 0.97, 27.01], [8.67, 8.68, 6.78], [6.34, 6.35, 6.78], [5.0, 5.01, 7.72], [7.51, 7.51, 7.49], [8.59, 6.43, 8.45], [6.43, 8.59, 8.45], [5.97, 5.97, 9.38], [9.05, 9.05, 9.38], [5.01, 7.52, 10.27], [7.51, 5.01, 10.27], [8.49, 6.54, 11.2], [6.54, 8.49, 11.2], [6.08, 6.08, 11.97], [8.95, 8.95, 11.97], [7.51, 7.51, 12.9], [5.01, 5.01, 12.9], [6.08, 8.95, 13.84], [8.95, 6.08, 13.84], [8.5, 8.5, 14.56], [6.53, 6.53, 14.56], [7.51, 5.01, 15.52], [5.01, 7.51, 15.52], [5.99, 9.03, 16.47], [9.03, 5.99, 16.47], [8.58, 8.58, 17.19], [6.44, 6.44, 17.19], [5.01, 5.01, 18.13], [7.51, 7.51, 18.13], [8.58, 6.44, 19.07], [6.44, 8.58, 19.07], [5.99, 5.99, 19.79], [9.03, 9.03, 19.79], [5.01, 7.51, 20.74], [7.51, 5.01, 20.74], [8.5, 6.53, 21.71], [6.53, 8.5, 21.7], [6.11, 6.07, 22.45], [8.92, 8.96, 22.44], [7.51, 7.51, 23.37], [5.06, 4.95, 23.33], [6.04, 8.95, 24.26], [8.99, 6.08, 24.27], [8.45, 8.57, 25.09], [6.58, 6.46, 25.09], [7.86, 5.2, 26.02], [4.86, 7.23, 25.88], [5.93, 8.54, 26.96], [9.08, 6.5, 26.96], [2.53, 7.47, 45.04], [3.53, 0.46, 45.06], [3.54, 0.47, 41.95], [2.52, 7.47, 41.95], [2.53, 7.47, 38.83], [3.53, 0.46, 38.83], [3.53, 0.46, 35.71], [2.53, 7.47, 35.71], [2.54, 7.47, 32.6], [3.51, 0.5, 32.61], [3.7, 0.35, 29.49], [2.54, 7.48, 29.61], [4.53, 3.46, 45.04], [5.53, 6.47, 45.06], [5.55, 6.48, 41.95], [4.53, 3.46, 41.95], [4.53, 3.47, 38.83], [5.53, 6.47, 38.83], [5.53, 6.47, 35.71], [4.53, 3.47, 35.71], [4.56, 3.45, 32.44], [5.51, 6.44, 32.62], [5.5, 6.47, 29.42], [4.42, 3.34, 29.06], [8.54, 5.47, 45.04], [9.54, 8.47, 45.06], [9.55, 8.48, 41.95], [8.53, 5.47, 41.95], [8.54, 5.47, 38.83], [9.54, 8.48, 38.83], [9.54, 8.48, 35.71], [8.54, 5.47, 35.71], [8.54, 5.48, 32.66], [9.57, 8.5, 32.62], [9.6, 8.45, 29.43], [8.4, 5.36, 29.73], [0.53, 1.46, 45.04], [1.53, 4.46, 45.06], [1.54, 4.48, 41.95], [0.52, 1.46, 41.95], [0.52, 1.46, 38.83], [1.53, 4.47, 38.83], [1.53, 4.47, 35.71], [0.52, 1.46, 35.71], [0.51, 1.47, 32.44], [1.55, 4.42, 32.61], [1.41, 4.58, 29.49], [0.67, 1.61, 28.99], [6.54, 9.48, 45.04], [7.54, 2.46, 45.06], [7.55, 2.47, 41.95], [6.53, 9.47, 41.95], [6.54, 9.48, 38.83], [7.54, 2.46, 38.83], [7.54, 2.46, 35.71], [6.54, 9.48, 35.71], [6.55, 9.46, 32.66], [7.54, 2.46, 32.61], [7.55, 2.46, 29.4], [6.72, 9.56, 29.73]], "relaxed_positions_A": [[3.66, 3.67, 6.78], [1.33, 1.34, 6.78], [10.01, 0.0, 7.72], [2.5, 2.51, 7.49], [3.58, 1.42, 8.45], [1.42, 3.58, 8.45], [0.96, 0.97, 9.38], [4.04, 4.04, 9.38], [10.02, 2.51, 10.27], [2.5, 0.0, 10.27], [3.48, 1.53, 11.2], [1.53, 3.48, 11.2], [1.07, 1.07, 11.97], [3.94, 3.94, 11.97], [2.5, 2.5, 12.9], [0.0, 0.0, 12.9], [1.07, 3.94, 13.84], [3.94, 1.07, 13.84], [3.49, 3.49, 14.56], [1.52, 1.52, 14.56], [2.5, 0.0, 15.52], [0.0, 2.5, 15.52], [0.99, 4.02, 16.47], [4.02, 0.99, 16.47], [3.57, 3.57, 17.19], [1.44, 1.44, 17.19], [0.0, 0.0, 18.13], [2.5, 2.5, 18.13], [3.57, 1.44, 19.07], [1.44, 3.57, 19.07], [0.99, 0.99, 19.79], [4.02, 4.02, 19.79], [0.0, 2.5, 20.74], [2.5, 0.0, 20.74], [3.48, 1.52, 21.67], [1.53, 3.49, 21.67], [1.06, 1.11, 22.45], [3.95, 3.89, 22.45], [2.51, 2.5, 23.38], [9.97, 0.06, 23.34], [1.25, 4.05, 24.16], [3.76, 0.95, 24.16], [3.54, 3.42, 25.19], [1.47, 1.58, 25.19], [2.67, 0.11, 25.91], [9.87, 2.24, 26.21], [0.87, 3.95, 26.85], [4.14, 1.06, 26.85], [3.66, 8.68, 6.78], [1.33, 6.35, 6.78], [10.01, 5.01, 7.72], [2.5, 7.51, 7.49], [3.58, 6.43, 8.45], [1.42, 8.59, 8.45], [0.96, 5.97, 9.38], [4.04, 9.05, 9.38], [10.02, 7.52, 10.27], [2.5, 5.01, 10.27], [3.48, 6.54, 11.2], [1.53, 8.49, 11.2], [1.07, 6.08, 11.97], [3.94, 8.95, 11.97], [2.5, 7.51, 12.9], [0.0, 5.01, 12.9], [1.07, 8.95, 13.84], [3.94, 6.08, 13.84], [3.49, 8.5, 14.56], [1.52, 6.53, 14.56], [2.5, 5.01, 15.52], [0.0, 7.51, 15.52], [0.99, 9.03, 16.47], [4.02, 5.99, 16.47], [3.57, 8.58, 17.19], [1.44, 6.44, 17.19], [0.0, 5.01, 18.13], [2.5, 7.51, 18.13], [3.57, 6.44, 19.07], [1.44, 8.58, 19.07], [0.99, 5.99, 19.79], [4.02, 9.03, 19.79], [0.0, 7.51, 20.74], [2.5, 5.01, 20.74], [3.49, 6.51, 21.68], [1.52, 8.51, 21.68], [1.06, 6.12, 22.39], [3.95, 8.9, 22.39], [2.51, 7.51, 23.33], [0.04, 5.01, 23.32], [1.05, 8.99, 24.21], [3.96, 6.04, 24.21], [3.47, 8.46, 25.06], [1.54, 6.57, 25.05], [2.34, 4.89, 25.9], [0.14, 7.77, 25.86], [1.23, 9.06, 26.9], [3.8, 5.94, 26.89], [8.67, 3.67, 6.78], [6.34, 1.34, 6.78], [5.0, 0.0, 7.72], [7.51, 2.51, 7.49], [8.59, 1.42, 8.45], [6.43, 3.58, 8.45], [5.97, 0.97, 9.38], [9.05, 4.04, 9.38], [5.01, 2.51, 10.27], [7.51, 0.0, 10.27], [8.49, 1.53, 11.2], [6.54, 3.48, 11.2], [6.08, 1.07, 11.97], [8.95, 3.94, 11.97], [7.51, 2.5, 12.9], [5.01, 0.0, 12.9], [6.08, 3.94, 13.84], [8.95, 1.07, 13.84], [8.5, 3.49, 14.56], [6.53, 1.52, 14.56], [7.51, 0.0, 15.52], [5.01, 2.5, 15.52], [5.99, 4.02, 16.47], [9.03, 0.99, 16.47], [8.58, 3.57, 17.19], [6.44, 1.44, 17.19], [5.01, 0.0, 18.13], [7.51, 2.5, 18.13], [8.58, 1.44, 19.07], [6.44, 3.57, 19.07], [5.99, 0.99, 19.79], [9.03, 4.02, 19.79], [5.01, 2.5, 20.74], [7.51, 0.0, 20.74], [8.49, 1.52, 21.71], [6.53, 3.49, 21.71], [6.07, 1.09, 22.47], [8.96, 3.92, 22.47], [7.51, 2.51, 23.46], [4.97, 10.01, 23.32], [6.08, 3.9, 24.31], [8.95, 1.12, 24.31], [8.63, 3.48, 25.16], [6.4, 1.53, 25.16], [7.16, 9.84, 26.02], [5.16, 2.77, 26.21], [6.57, 4.03, 26.99], [8.45, 0.99, 26.99], [8.67, 8.68, 6.78], [6.34, 6.35, 6.78], [5.0, 5.01, 7.72], [7.51, 7.51, 7.49], [8.59, 6.43, 8.45], [6.43, 8.59, 8.45], [5.97, 5.97, 9.38], [9.05, 9.05, 9.38], [5.01, 7.52, 10.27], [7.51, 5.01, 10.27], [8.49, 6.54, 11.2], [6.54, 8.49, 11.2], [6.08, 6.08, 11.97], [8.95, 8.95, 11.97], [7.51, 7.51, 12.9], [5.01, 5.01, 12.9], [6.08, 8.95, 13.84], [8.95, 6.08, 13.84], [8.5, 8.5, 14.56], [6.53, 6.53, 14.56], [7.51, 5.01, 15.52], [5.01, 7.51, 15.52], [5.99, 9.03, 16.47], [9.03, 5.99, 16.47], [8.58, 8.58, 17.19], [6.44, 6.44, 17.19], [5.01, 5.01, 18.13], [7.51, 7.51, 18.13], [8.58, 6.44, 19.07], [6.44, 8.58, 19.07], [5.99, 5.99, 19.79], [9.03, 9.03, 19.79], [5.01, 7.51, 20.74], [7.51, 5.01, 20.74], [8.5, 6.53, 21.7], [6.53, 8.49, 21.69], [6.1, 6.07, 22.43], [8.92, 8.96, 22.43], [7.51, 7.52, 23.37], [5.06, 4.95, 23.33], [6.03, 8.94, 24.26], [9.0, 6.09, 24.26], [8.43, 8.57, 25.08], [6.59, 6.46, 25.08], [7.87, 5.19, 26.02], [4.87, 7.25, 25.87], [5.94, 8.53, 26.95], [9.07, 6.51, 26.95], [2.54, 7.47, 45.04], [3.54, 0.45, 45.06], [3.55, 0.46, 41.95], [2.53, 7.47, 41.95], [2.54, 7.47, 38.83], [3.54, 0.46, 38.83], [3.54, 0.46, 35.71], [2.54, 7.47, 35.71], [2.54, 7.47, 32.65], [3.52, 0.51, 32.58], [3.74, 0.33, 29.47], [2.54, 7.48, 29.66], [4.54, 3.46, 45.04], [5.54, 6.46, 45.06], [5.56, 6.47, 41.95], [4.54, 3.46, 41.95], [4.54, 3.46, 38.83], [5.54, 6.47, 38.83], [5.54, 6.47, 35.71], [4.54, 3.46, 35.71], [4.56, 3.46, 32.55], [5.51, 6.44, 32.59], [5.5, 6.48, 29.4], [4.34, 3.34, 28.85], [8.55, 5.46, 45.04], [9.55, 8.47, 45.06], [9.56, 8.48, 41.95], [8.54, 5.46, 41.95], [8.55, 5.47, 38.83], [9.55, 8.47, 38.83], [9.55, 8.47, 35.71], [8.55, 5.47, 35.71], [8.54, 5.49, 32.68], [9.59, 8.5, 32.59], [9.6, 8.43, 29.41], [8.39, 5.35, 29.74], [0.54, 1.46, 45.04], [1.54, 4.46, 45.06], [1.55, 4.47, 41.95], [0.53, 1.46, 41.95], [0.54, 1.46, 38.83], [1.54, 4.46, 38.83], [1.54, 4.46, 35.71], [0.54, 1.46, 35.71], [0.52, 1.46, 32.56], [1.56, 4.41, 32.58], [1.37, 4.6, 29.48], [0.75, 1.61, 28.78], [6.55, 9.47, 45.04], [7.55, 2.46, 45.06], [7.56, 2.47, 41.95], [6.54, 9.47, 41.95], [6.55, 9.47, 38.83], [7.55, 2.46, 38.83], [7.55, 2.46, 35.71], [6.55, 9.47, 35.71], [6.56, 9.45, 32.68], [7.55, 2.46, 32.57], [7.54, 2.46, 29.37], [6.73, 9.58, 29.74]], "largest_force_eV_per_A": 0.045}, "run_times": ["structure search with the learned potential PET-MAD and D3 (252 atoms): 765 s on 16 vCPUs (AMD EPYC).", "r²SCAN+rVV10 potentials and edges of a bulk crystal in our DFT code, 2 runs (2 to 12 atoms): 8 to 9 s each on 16 vCPUs (AMD EPYC, Intel Xeon).", "HSE06 band edges of a bulk crystal in our DFT code, 2 runs (2 to 12 atoms): 7 to 13 s each on 16 vCPUs (AMD EPYC).", "r²SCAN+rVV10 relaxation of a slab in our DFT code, 5 runs (60 to 252 atoms): 27 to 1,140 s each on 16 vCPUs (AMD EPYC, Intel Xeon).", "r²SCAN+rVV10 single point of a slab in our DFT code, 5 runs (60 to 252 atoms): 28 to 287 s each on 16 vCPUs (AMD EPYC, Intel Xeon)."]}